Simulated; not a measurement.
{"formula": "Hf10Sn7", "space_group": "P-31m", "property": "plasma frequency and Fermi velocity", "method": {"name": "r²SCAN", "program": "The DFT code and BoltzTraP2 26.3.1", "known_error": "In our tests on 28 metals, its plasma frequencies missed the measured ones by 13% in the median and were mostly too high, most of all in the magnets Fe and FeSn, at 1.7 and 2.6 times the measured."}, "notes": ["BoltzTraP2 interpolated the bands from 1372 irreducible k-points. The sums over the Fermi surface are at 300 K, without spin–orbit coupling. The plasma frequency is Drude's, unscreened. All electrons are taken to have one mean free path λ, which isn't calculated. Correlations that make electrons heavier are left out."], "values": {"plasma_frequency_eV": 2.35, "rms_fermi_velocity_1e5_m_per_s": 3.0, "resistivity_times_mean_free_path_1e-16_ohm_m2": 28.7, "lowest_plasma_frequency_eV": 1.8, "highest_plasma_frequency_eV": 3.18, "resistivity_times_mean_free_path_along_best_axis_1e-16_ohm_m2": 17.0, "resistivity_times_mean_free_path_along_worst_axis_1e-16_ohm_m2": 43.6}, "structure": {"cell": {"a": 8.554, "c": 5.86}, "sites": [["Hf", "2c", "1/3", "2/3", 0], ["Hf", "2d", "1/3", "2/3", 0.5], ["Hf", "6k", 0.2673, 0, 0.2723], ["Sn", "1a", 0, 0, 0], ["Sn", "6k", 0.3883, 0, 0.7588]], "relaxed_in": "r²SCAN", "starting_structure": "a guess, made by putting other elements into another crystal's structure, and relaxing or resizing it with learned potentials"}, "ground_state": {"method": "r²SCAN", "program": "dft", "energy_above_hull_meV_per_atom": 9, "magnetic_order": "none"}, "notes_on_the_results": {"notes": ["The plasma frequency is 1.80 eV in the ab plane and 3.18 along c, with a root mean square of 2.35. On their own k-mesh, these sums have 0.52 states per eV and atom at the Fermi level.", "The resistivity times λ is 43.6 × 10⁻¹⁶ Ω m² in the ab plane and 17.0 along c, with a harmonic mean of 28.7."]}, "run_times": {"this_property": ["r²SCAN single point with band energies, 10 runs (17 atoms, 175 k-points): from 24 s (bands at 76 k-points) to 2.0 min (bands at 500 k-points) on 16 vCPUs, summing to 11 min.", "BoltzTraP2, band interpolation and Boltzmann transport, 5 runs (17 atoms, 9 bands): from 2 s (214 irreducible k-points) to 17 s (1,372 irreducible k-points) on 4 vCPUs (AMD EPYC), summing to 31 s.", "Together these used 3.0 vCPU-hours."]}}